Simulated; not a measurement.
{"formula": "Cs4BaSn3Se9", "space_group": "R3", "property": "Bader charges", "method": {"name": "r²SCAN+rVV10, with Bader's analysis of the density", "program": "our DFT code", "known_error": "In our tests on over 100 crystals, our DFT code's and VASP's mean charges of an element differed by 0.01 e in the median, and by about 0.3 e at most, in perchlorates, where our DFT code's match a calculation with all the electrons."}, "notes": ["Sites are numbered by element in the order of the structure's list, and are given only where an element's atoms differ by 0.05 e or more.", "A Bader charge is not an oxidation state: in a salt it's usually smaller, and in an alloy it also counts how the atoms share the space.", "Our own script averages the atoms' charges, and gives any maximum of the density on a bond between two like atoms of a non-metal or metalloid to those atoms.", "The values leave out spin–orbit coupling.", "The remaining notes are on the crystal's structure and ground state.", "The gap in r²SCAN+rVV10 is typically 20 to 30% too narrow, by our tests."], "values": {"mean_charges_e": {"Cs": 0.8, "Ba": 1.47, "Sn": 1.25, "Se": -0.94}, "charges_of_unlike_sites_e": {"Se1": -0.81, "Se2": -1.0, "Se3": -1.01}, "mean_basin_volumes_Å3": {"Cs": 40.1, "Ba": 28.4, "Sn": 21.4, "Se": 40.1}}, "structure": {"cell": {"a": 14.764, "c": 9.757}, "sites": [["Cs", "3a", 0, 0, 0], ["Cs", "9b", 0.0078, 0.4482, 0.3226], ["Ba", "3a", 0, 0, 0.457], ["Sn", "9b", 0.0111, 0.5677, 0.9198], ["Se", "9b", 0.0171, 0.5903, 0.6577], ["Se", "9b", 0.0317, 0.2021, 0.2844], ["Se", "9b", 0.1734, 0.1172, 0.6977]], "relaxed_in": "r²SCAN+rVV10", "starting_structure": "a guess, made by putting other elements into another crystal's structure, and relaxing or resizing it with learned potentials"}, "ground_state": {"method": "r²SCAN+rVV10", "program": "our DFT code", "energy_above_hull_meV_per_atom": 0, "magnetic_order": "none"}, "run_times": {"this_property": ["Our DFT code, r²SCAN+rVV10 single point with Bader charges (17 atoms, 4×4×4 k-mesh): 42 s on 16 vCPUs (Intel Xeon)."]}}